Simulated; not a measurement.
{"formula": "BaLuHO2", "space_group": "P3_221", "property": "band gap", "method": {"name": "HSE06, without phonons or spin–orbit coupling, but for the values that name the coupling", "program": "dft", "known_error": "In our tests on crystals other than halides to which it gave 4 to 6 eV, HSE06 missed 14 measured band gaps by 0.4 eV on average, nearly always too narrow, and 28 edges of absorption by as much, either way."}, "notes": ["HSE06's band edges were sought on its k-mesh, at points where the ground state's bands lie at or near their edges, and where its own levels pointed to a narrower gap. So a place that symmetry doesn't fix is usually taken from those bands, and is only rough.", "Coordinates of k are in the reciprocal axes of the conventional cell."], "structure": {"cell": {"a": 6.078, "c": 7.394}, "sites": [["Ba", "3a", 0.3386, 0, "2/3"], ["Lu", "3b", 0.3523, 0, "1/6"], ["O", "6c", 0.1242, 0.6354, 0.0335], ["H", "3a", 0.877, 0, "2/3"]], "relaxed_in": "r²SCAN", "starting_structure": "a guess, made by putting other elements into another crystal's structure, and relaxing or resizing it with learned potentials"}, "values": {"band_gap_eV": 5.25, "gap_type": "indirect", "valence_top_at": "H", "conduction_bottom_at": "near k = (0.15, 0.02, 0.47)", "least_direct_gap_eV": 5.4, "least_direct_gap_at": "L", "band_gap_with_spin_orbit_eV": 5.16}, "ground_state": {"method": "r²SCAN", "program": "dft", "energy_above_hull_meV_per_atom": 0, "band_gap_eV": 4.35, "magnetic_order": "none"}, "notes_on_the_results": {"notes": ["The gap with spin–orbit coupling is HSE06's, less the 0.09 eV that the coupling takes from the gap in r²SCAN on this structure."]}, "run_times": {"this_property": ["HSE06 single point with band energies (15 atoms, 18 k-points, bands at 4 k-points): 27 s on 16 vCPUs (AMD EPYC).", "r²SCAN+SOC single point with band energies (15 atoms, 36 k-points, with a search for the band edges over many further k-points): 40 s on 16 vCPUs (AMD EPYC).", "Together these used 18 vCPU-minutes.", "Of these, the runs added for a study of the band edges with spin–orbit coupling (methods run: r²SCAN+SOC) used 11 vCPU-minutes.", "A calculation may also rest on runs that weren't added for it."]}}